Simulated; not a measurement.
{"formula": "ScRu3B4", "space_group": "Cmcm", "property": "plasma frequency and Fermi velocity", "method": {"name": "r²SCAN", "program": "The DFT code and BoltzTraP2 26.3.1", "known_error": "In our tests on 28 metals, its plasma frequencies missed the measured ones by 13% in the median and were mostly too high, most of all in the magnets Fe and FeSn, at 1.7 and 2.6 times the measured."}, "notes": ["BoltzTraP2 interpolated the bands from 258 irreducible k-points. The sums over the Fermi surface are at 300 K, without spin–orbit coupling. The plasma frequency is Drude's, unscreened. All electrons are taken to have one mean free path λ, which isn't calculated. Correlations that make electrons heavier are left out."], "values": {"plasma_frequency_eV": 2.29, "rms_fermi_velocity_1e5_m_per_s": 2.53, "resistivity_times_mean_free_path_1e-16_ohm_m2": 25.8, "lowest_plasma_frequency_eV": 1.15, "highest_plasma_frequency_eV": 2.95, "resistivity_times_mean_free_path_along_best_axis_1e-16_ohm_m2": 16.6, "resistivity_times_mean_free_path_along_worst_axis_1e-16_ohm_m2": 82.5}, "structure": {"cell": {"a": 2.933, "b": 11.729, "c": 9.742}, "sites": [["Sc", "4a", 0, 0, 0], ["Ru", "4c", 0, 0.4891, 0.25], ["Ru", "8f", 0, 0.2986, 0.6083], ["B", "4c", 0, 0.1299, 0.25], ["B", "4c", 0, 0.8513, 0.25], ["B", "8f", 0, 0.3419, 0.1104]], "relaxed_in": "r²SCAN", "starting_structure": "a guess, made by putting other elements into another crystal's structure, and relaxing or resizing it with learned potentials"}, "ground_state": {"method": "r²SCAN", "program": "dft", "energy_above_hull_meV_per_atom": 53, "magnetic_order": "none"}, "notes_on_the_results": {"notes": ["The plasma frequency is 2.95 eV along a, 2.38 along c and 1.15 along b, with a root mean square of 2.29. On their own k-mesh, these sums have 0.33 states per eV and atom at the Fermi level.", "The resistivity times λ is 16.6 × 10⁻¹⁶ Ω m² along a, 22.8 along c and 82.5 along b, with a harmonic mean of 25.8."]}, "run_times": {"this_property": ["r²SCAN single point with band energies, 3 runs (16 atoms, 324 k-points): from 9 s (bands at 106 k-points) to 18 s (bands at 320 k-points) on 16 vCPUs (AMD EPYC), summing to 39 s.", "BoltzTraP2, band interpolation and Boltzmann transport, 2 runs (16 atoms, 4 bands): 3 s (106 irreducible k-points) and 4 s (258 irreducible k-points) on 4 vCPUs (AMD EPYC).", "Together these used 11 vCPU-minutes."]}}